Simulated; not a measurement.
{"formula": "BaSr3Bi4O12", "space_group": "P1", "property": "band gap", "method": {"name": "HSE06, without phonons or spin–orbit coupling, but for the values that name the coupling", "program": "dft", "known_error": "In our tests on 150 semiconductors to which it gave 1 to 4 eV, HSE06 missed the measured gap by 0.3 eV on average, and was up to about 1 eV too narrow in ionic ones."}, "notes": ["The change that spin–orbit coupling makes to the gap is from HSE06 made self-consistent with it.", "In our tests on 16 gaps under 4 eV, HSE06 with the coupling was 0.2 eV narrower than measured on average, and it can be 1 eV narrower in an ionic crystal.", "Coordinates of k are in the reciprocal axes of the conventional cell."], "values": {"band_gap_eV": 1.09, "gap_type": "indirect", "valence_top_at": "zone-boundary point k = (0.5, 0.5, 0)", "conduction_bottom_at": "zone-boundary point k = (0.5, 0, 0.5)", "least_direct_gap_eV": 1.99, "least_direct_gap_at": "zone-boundary point k = (0.5, 0, 0.5)", "band_gap_with_spin_orbit_eV": 0.96, "least_direct_gap_with_spin_orbit_eV": 1.88}, "structure": {"cell": {"a": 6.004, "b": 6.134, "c": 8.571, "alpha": 89.85, "beta": 89.69, "gamma": 89.89}, "sites": [["Ba", "1a", -0.0007, 0.0023, -0.0005], ["Sr", "1a", 0.0189, 0.0865, 0.4987], ["Sr", "1a", 0.4919, 0.5795, 0.4994], ["Sr", "1a", 0.5197, 0.4894, 0.0008], ["Bi", "1a", 0.004, 0.5364, 0.7451], ["Bi", "1a", 0.0041, 0.5384, 0.2549], ["Bi", "1a", 0.5071, 0.0342, 0.7452], ["Bi", "1a", 0.5079, 0.0353, 0.2562], ["O", "1a", 0.1049, 0.5514, 0.9818], ["O", "1a", 0.1949, 0.8154, 0.6885], ["O", "1a", 0.224, 0.841, 0.3061], ["O", "1a", 0.2801, 0.3317, 0.6903], ["O", "1a", 0.3116, 0.3153, 0.31], ["O", "1a", 0.4349, 0.0763, 0.0163], ["O", "1a", 0.6103, 0.9912, 0.4926], ["O", "1a", 0.6903, 0.7443, 0.2023], ["O", "1a", 0.7165, 0.7264, 0.7978], ["O", "1a", 0.7916, 0.235, 0.2175], ["O", "1a", 0.8018, 0.2577, 0.7923], ["O", "1a", 0.9026, 0.5005, 0.5075]], "relaxed_in": "r²SCAN", "starting_structure": "a guess, made by putting other elements into another crystal's structure, and relaxing or resizing it with learned potentials"}, "ground_state": {"method": "r²SCAN", "program": "dft", "energy_above_hull_meV_per_atom": 6, "band_gap_eV": 0.64, "band_gap_with_spin_orbit_eV": 0.55, "magnetic_order": "none"}, "run_times": {"this_property": ["HSE06 single point with band energies (20 atoms, 60 k-points, bands at 9 k-points): 84 s on 32 vCPUs (AMD EPYC).", "HSE06 single point with band energies (20 atoms, 12 k-points, bands at 3 k-points): 44 s on 16 vCPUs (AMD EPYC).", "HSE06+SOC single point with band energies (20 atoms, 12 k-points, bands at 3 k-points): 2.6 min on 32 vCPUs (AMD EPYC).", "Together these used 2.3 vCPU-hours."]}}